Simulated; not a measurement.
{"property": "nucleation of a metal on a surface: a small cluster", "metal": "Pt", "atoms": 2, "substrate": "bare Si(100), with buckled dimers (p(2×2))", "series": ["Pt clusters on bare Si(100), with buckled dimers (p(2×2)), by the number of atoms", "Clusters of 2 atoms on bare Si(100), with buckled dimers (p(2×2)), by the metal", "Clusters of 2 Pt atoms, by the substrate"], "slab": "The slab was cut from the bulk crystal, with 7 atomic layers and an H-capped back. The lowest 2 layers and their H are held. Its cell has 72 atoms. The p(2×2) buckling stands in for the real face's closely related c(4×2).", "method": "Plane-wave PAW DFT, with a dipole correction, a 2×2 k-mesh shifted off Γ and 0.03 eV of Gaussian smearing, from which the energies are extrapolated to none. r²SCAN+rVV10 (cutoff 570 eV) chose the structures. PBEsol (510 eV) and rev-vdW-DF2 (510 eV) relaxed those again wherever they give a value, with no wider search. All are on r²SCAN+rVV10's lattice. HSE06+D3(BJ) (510 eV) gives single points on r²SCAN+rVV10's structures. In the DFT code each final energy had a search for lower electronic states with collinear spins, which doesn't try every magnetic order. There is no spin–orbit, zero-point or thermal term, and no vibrations were calculated. The free atom is in each method's lowest state, which needn't be the real atom's.", "search": "The learned potentials PET-MAD-S v1.6.0 and PET-OMat-S v1.0.0 (with D3) and a third one relaxed 486 random, grown and altered starts, some of them as deep as the lone adatom, and any that split or came within 4.3 Å of its periodic image was dropped. r²SCAN+rVV10 at 450 eV on a 1×1 k-mesh shifted off Γ began to relax 15 of their low structures, and went on with 5, of which 3 had the full settings. A potential also chose some of the relaxations' steps, but every structure here ends on DFT's own forces (at most 0.06 eV/Å, or 0.08 in the other relaxed methods). The lone adatom was relaxed from a structure that another search had found.", "definitions": "On the learned potentials most of this metal's clusters break bonds of this surface, so flat and heaped ones aren't compared. The energies are of the lowest structure that was met by relaxing clusters onto the surface, and include any reaction, so the binding against free atoms is only a lower bound. A positive binding is a gain.", "known_errors": "This method missed our own marks against measurements. In r²SCAN+rVV10, dimers' binding on metals had a median error of 47% (0.09 eV; always guessing the measured median gives 34%), too strong in 6 of 14, with the right sign in 10 of 11 changes over 0.1 eV. Lone atoms' binding, nearly all on metals, had a median error of 26% (0.53 eV; always guessing the measured median gives 15%), too strong in 21 of 26, with the right sign in 48 of 62 changes over 0.1 eV. Whether the flat cluster of six is the lower gave the observed wetting in 50 of 59 pairs, and wrongly said 'wets' in 9 and 'does not wet' in 0, while guessing that metals alone are wetted gets 50. No nitride, silica or passivated face was among these. A search of twice the effort from another seed, on 5 random pairs of this sort, ended over 0.1 eV lower for 3 of 10 structures and as much higher for 1 (by at most 0.6 eV, or 4% of that one's binding against free atoms).", "doubts": ["Some of these results are doubtful; see the notes after them."], "energies_eV": {"binding per atom, against lone adatoms": {"r²SCAN+rVV10": 0.03, "PBEsol": -0.03, "rev-vdW-DF2": 0.08, "HSE06+D3(BJ)": 0.09}, "energy per atom over the bulk metal": {"r²SCAN+rVV10": -0.89, "PBEsol": -1.06, "rev-vdW-DF2": -0.75}, "binding per atom, against free atoms": {"r²SCAN+rVV10": 7.0, "PBEsol": 7.47, "rev-vdW-DF2": 6.65, "HSE06+D3(BJ)": 6.47}}, "agreement_on_the_sign": {"binding per atom, against lone adatoms": "too close to tell, as a value is within 0.04 eV of zero"}, "structures_in_r²SCAN+rVV10": {"surface_cell_ang": [[10.87, 0.0], [0.0, 10.87]], "lowest": {"shape": "a line", "distances_between_neighbours_ang": [2.71], "each_atom's_nearest_in_the_slab_ang": ["Si 2.39, Si 2.42, Si 2.47, Si 2.57, Si 2.59, Si 2.66", "Si 2.31, Si 2.39, Si 2.41, Si 2.48, Si 2.61"], "heights_over_the_clean_slab's_highest_atom_but_H_ang": [-1.89, -2.73], "slab_bonds_parted": {"Si–Si": 5}, "largest_move_of_a_slab_atom_but_H_ang": 2.58, "atoms'_Hirshfeld_moments_muB": [0.0, 0.0], "moment_of_the_cell_muB": 0.0, "highest_filled_and_lowest_empty_level_on_the_mesh_from_the_vacuum_eV": [-5.15, -4.66], "binding_within_the_cluster_lifted_off_and_frozen_eV": 2.67, "binding_of_that_frozen_cluster_to_the_slab_eV": 11.34, "distance_to_its_periodic_image_ang": 9.2, "atoms_from_its_middle_ang": ["Pt -0.89 -0.92 0.42", "Pt 0.89 0.92 -0.42"], "nearest_slab_atoms_ang": ["Si 2.14 2.00 -2.04", "Si -2.52 -2.59 -0.09", "Si -0.33 -0.51 -1.89", "Si -0.97 1.70 0.90", "Si -3.18 -0.53 1.27", "Si 1.76 -0.96 0.93", "Si -0.47 -3.38 1.06", "Si -1.33 -0.02 2.81", "Si 2.68 1.10 1.47", "Si 0.37 -1.84 2.62", "Si 1.10 2.70 1.62"]}}, "states_in_HSE06+D3(BJ)": {"lowest": {"moment_of_the_cell_muB": 0.0, "highest_filled_and_lowest_empty_level_on_the_mesh_from_the_vacuum_eV": [-5.23, -4.5]}, "clean slab": {"band_edges_from_the_vacuum_on_a_2x2_mesh_through_Gamma_eV": [-5.52, -4.79]}}, "lone_adatom": {"binding_against_the_free_atom_eV": {"r²SCAN+rVV10": 6.98, "PBEsol": 7.51, "rev-vdW-DF2": 6.57, "HSE06+D3(BJ)": 6.38}, "in_r²SCAN+rVV10": {"each_atom's_nearest_in_the_slab_ang": ["Si 2.32, Si 2.36, Si 2.44, Si 2.50, Si 2.59, Si 2.59"], "heights_over_the_clean_slab's_highest_atom_but_H_ang": [-2.04], "slab_bonds_parted": {"Si–Si": 1}, "largest_move_of_a_slab_atom_but_H_ang": 0.93, "atoms'_Hirshfeld_moments_muB": [0.0], "moment_of_the_cell_muB": 0.0, "highest_filled_and_lowest_empty_level_on_the_mesh_from_the_vacuum_eV": [-5.24, -4.49]}}, "free_atom's_unpaired_electrons": {"r²SCAN+rVV10": 2.0, "PBEsol": 2.0, "rev-vdW-DF2": 2.0, "HSE06+D3(BJ)": 2.0}, "bulk_metal_cohesive_energy_eV": {"r²SCAN+rVV10": 6.11, "PBEsol": 6.41, "rev-vdW-DF2": 5.9}, "clean_slab_in_r²SCAN+rVV10": {"band_edges_from_the_vacuum_on_a_2x2_mesh_through_Gamma_eV": [-5.36, -4.98]}, "notes_on_the_results": {"doubts": ["The lone adatom lies 2.0 Å below the slab's highest atom but H, and so in the surface or a hollow of it.", "An atom of the lowest cluster lies 2.7 Å below the slab's highest atom but H, and so in the surface or a hollow of it.", "The cluster that the energies use lies wholly beneath the slab's top layer, so they say nothing of how the metal binds to this surface or wets it.", "On the learned potentials, bonds of the slab parted under 66% of the clusters of four that were let down on it. Such structures are many, so a lower one may well have been missed, for the lone adatom too.", "The program questioned the state or energy of the lone adatom in HSE06+D3(BJ) (dispersion_reference_change), the lowest cluster in HSE06+D3(BJ) (dispersion_reference_change), the free atom in PBEsol (fractionally_occupied_shell), the free atom in rev-vdW-DF2 (fractionally_occupied_shell) and the clean slab in HSE06+D3(BJ) (dispersion_reference_change)."]}, "run_times": ["relaxations with a learned potential, and not DFT, 3 runs (73 to 74 atoms): 5 to 14 s each on one shared H100.", "search for a cluster's structures on the learned potential PET-MAD-S v1.6.0, 2 runs (73 to 74 atoms): 294 to 349 s each on 8 vCPUs (AMD EPYC, Intel Xeon).", "search for a cluster's structures on the learned potential PET-OMat-S v1.0.0, 2 runs (73 to 74 atoms): 251 to 529 s each on 8 vCPUs (AMD EPYC).", "r²SCAN+rVV10 points of a first look at a cluster, in the DFT code, 9 runs (73 to 74 atoms): 57 to 181 s each on 8 vCPUs (AMD EPYC, AMD EPYC 9755, Intel Xeon).", "r²SCAN+rVV10 points of a first look at a cluster (first steps chosen on PET-MAD-S v1.6.0, corrected to them), in the DFT code, 2 runs (73 to 74 atoms): 187 to 224 s each on 8 vCPUs (AMD EPYC 9755).", "r²SCAN+rVV10 points of a first look at a cluster (first steps chosen on PET-OMat-S v1.0.0, corrected to them), in the DFT code, 5 runs (73 to 74 atoms): 75 to 215 s each on 8 vCPUs (AMD EPYC, Intel Xeon).", "r²SCAN+rVV10 points that relax a cluster (first steps chosen on PET-OMat-S v1.0.0, corrected to them), in the DFT code, 2 runs (73 to 74 atoms): 38 to 134 s each on 8 vCPUs (AMD EPYC, AMD EPYC 9755).", "r²SCAN+rVV10 points that relax a cluster, with the search for lower states (first steps chosen on PET-OMat-S v1.0.0, corrected to them), in the DFT code, 2 runs (73 to 74 atoms): 201 to 1,052 s each on 16 vCPUs (Intel Xeon).", "search for a cluster's structures at the lone adatom's depth, on the learned potential PET-MAD-S v1.6.0, 2 runs (74 atoms): 62 s each on 16 vCPUs (AMD EPYC).", "search for a cluster's structures at the lone adatom's depth, on the learned potential PET-OMat-S v1.0.0, 2 runs (74 atoms): 37 to 57 s each on 16 vCPUs (AMD EPYC).", "r²SCAN+rVV10 points of a first look at a cluster (first steps chosen on PET-MAD-S v1.6.0, corrected to them), in the DFT code, 4 runs (74 atoms): 18 to 43 s each on one H100.", "r²SCAN+rVV10 points of a first look at a cluster (first steps chosen on PET-OMat-S v1.0.0, corrected to them), in the DFT code, 2 runs (74 atoms): 16 s each on one H100.", "r²SCAN+rVV10 points that relax a cluster (first steps chosen on PET-OMat-S v1.0.0, corrected to them), in the DFT code, 2 runs (74 atoms): 13 to 16 s each on one H100.", "r²SCAN+rVV10 points that relax a cluster (first steps chosen on PET-MAD-S v1.6.0, corrected to them), in the DFT code, 2 runs (74 atoms): 26 to 43 s each on one H100.", "r²SCAN+rVV10 points that relax a cluster, with the search for lower states (first steps chosen on PET-OMat-S v1.0.0, corrected to them), in the DFT code (74 atoms): 26 s on one H100.", "r²SCAN+rVV10 points that relax a cluster, with the search for lower states (first steps chosen on PET-MAD-S v1.6.0, corrected to them), in the DFT code (74 atoms): 28 s on one H100.", "PBEsol points that relax a cluster, with the search for lower states (first steps chosen on PET-MAD-S v1.6.0, corrected to them), in the DFT code (74 atoms): 21 s on one H100.", "rev-vdW-DF2 points that relax a cluster, with the search for lower states (first steps chosen on PET-MAD-S v1.6.0, corrected to them), in the DFT code (74 atoms): 22 s on one H100.", "HSE06+D3(BJ) single point of a cluster on its slab, with the search for lower states, in the DFT code, 2 runs (73 to 74 atoms): 29 to 37 s each on one H100.", "r²SCAN+rVV10 single points of a cluster lifted off its slab, with the search for lower states, in the DFT code (2 atoms): 20 s on one H100.", "r²SCAN+rVV10 relaxation of a clean slab (72 atoms): 71 s on 16 vCPUs (AMD EPYC).", "test of whether clusters break a slab's bonds, on the learned potential PET-MAD-S v1.6.0 (76 atoms): 149 s on 4 vCPUs (AMD EPYC).", "test of whether clusters break a slab's bonds, on the learned potential PET-OMat-S v1.0.0 (76 atoms): 109 s on 4 vCPUs (AMD EPYC).", "drawing of a cluster's random starts, 5 runs (73 to 75 atoms): 2 to 4 s each on 4 vCPUs (AMD EPYC, Intel Xeon).", "r²SCAN+rVV10 points that relax a cluster, in the DFT code, 3 runs (73 atoms): 27 to 47 s each on 8 vCPUs (AMD EPYC, AMD EPYC 9755).", "r²SCAN+rVV10 points that relax a cluster, with the search for lower states, in the DFT code (73 atoms): 311 s on 16 vCPUs (Intel Xeon 6975P-C).", "PBEsol relaxation of a clean slab, 2 runs (72 atoms): 16 to 53 s each on 16 vCPUs (AMD EPYC).", "PBEsol points that relax a cluster, with the search for lower states (first steps chosen on PET-OMat-S v1.0.0, corrected to them), in the DFT code (73 atoms): 115 s on 16 vCPUs (Intel Xeon 6975P-C).", "rev-vdW-DF2 relaxation of a clean slab, 2 runs (72 atoms): 32 to 65 s each on 16 vCPUs (AMD EPYC).", "rev-vdW-DF2 points that relax a cluster, with the search for lower states (first steps chosen on PET-OMat-S v1.0.0, corrected to them), in the DFT code (73 atoms): 101 s on 16 vCPUs (AMD EPYC).", "HSE06+D3(BJ) single point of a cluster on its slab, with the search for lower states, in the DFT code (73 atoms): 460 s on 32 vCPUs (Intel Xeon).", "r²SCAN+rVV10 points that relax a cluster, with the search for lower states, in the DFT code, 2 runs (73 atoms): 16 s each on one H100.", "PBEsol points that relax a cluster, with the search for lower states, in the DFT code (73 atoms): 13 s on one H100.", "rev-vdW-DF2 points that relax a cluster, with the search for lower states, in the DFT code (73 atoms): 16 s on one H100.", "r²SCAN+rVV10 single point of a clean slab, with the search for lower states, in the DFT code (72 atoms): 129 s on 16 vCPUs (Intel Xeon).", "r²SCAN+rVV10 states of a free atom in the DFT code (1 atoms): 323 s on 8 vCPUs (AMD EPYC).", "r²SCAN+rVV10 relaxation of a bulk metal in the DFT code (1 atoms): 10 s on 8 vCPUs (AMD EPYC).", "r²SCAN+rVV10 single point of a clean slab, for its band edges, in the DFT code (72 atoms): 10 s on one H200.", "PBEsol single point of a clean slab, with the search for lower states, in the DFT code (72 atoms): 50 s on 16 vCPUs (AMD EPYC).", "PBEsol states of a free atom in the DFT code (1 atoms): 22 s on 8 vCPUs (AMD EPYC).", "PBEsol relaxation of a bulk metal in the DFT code (1 atoms): 7 s on 8 vCPUs (AMD EPYC).", "rev-vdW-DF2 single point of a clean slab, with the search for lower states, in the DFT code (72 atoms): 58 s on 16 vCPUs (AMD EPYC).", "rev-vdW-DF2 states of a free atom in the DFT code (1 atoms): 52 s on 8 vCPUs (AMD EPYC).", "rev-vdW-DF2 relaxation of a bulk metal in the DFT code (1 atoms): 14 s on 8 vCPUs (AMD EPYC).", "HSE06+D3(BJ) single point of a clean slab, with the search for lower states, in the DFT code (72 atoms): 29 s on one H100.", "HSE06+D3(BJ) states of a free atom in the DFT code (1 atoms): 70 s on 8 vCPUs (AMD EPYC).", "HSE06+D3(BJ) single point of a clean slab, for its band edges, in the DFT code (72 atoms): 12 s on one H200."]}